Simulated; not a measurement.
{"reaction": "Cu(P(CH3)3)(acac) + NH2 → Cu(P(CH2)(CH3)2)(acac) + NH3", "what": "Abstraction in the gas: NH2 takes H from C.", "abbreviations": {"acac": "acetylacetonate, C5H7O2"}, "about": "One reaction of two uncharged molecules in the gas. The first is a precursor for atomic layer or chemical vapour deposition, a fragment of one or the product of its earlier exchanges, and the other a co-reactant, etchant, by-product or radical that it may meet. Such reactions run where doses overlap, and are only analogues of those on a surface. The reaction was listed by rule, so the same pair may react faster in another way, and its molecules may never have been made. Each is taken as a monomer, though some, such as BH3 and many of Al's, dimerise. Formulas show which atoms are joined, and no multiple bonds.", "method": {"program": "PySCF 2.15.1, in Gaussian basis sets with density fitting. Elements beyond Kr have scalar-relativistic core potentials, and lighter ones no relativity.", "search": "The learned potential OrbMol-v2 searched each molecule's shapes, conformers and spins. It sought the path from random guesses with the bonds half made, and by drawing the free molecules together, and followed each saddle down on both sides. Isomers of one complex are taken to interconvert freely.", "structures": "The lowest few forms of each molecule and the lowest path's saddles were relaxed in ωB97X-D3(BJ), in def2-TZVP with def2-SVP on C and H. So were that path's intermediates, and the reactants' complex and the deepest one where the potential binds them by over 34 kJ/mol, in one whole spin. That functional also gave the harmonic vibrations (by finite differences), the dipoles, the Mayer bond orders and the Hirshfeld charges, whose free atoms are spherical, spin-restricted Hartree–Fock ones.", "energies": "Single points on those structures in def2-TZVPD, with no counterpoise correction. ωB97M-V is the main method, and each molecule has the spin that is lowest in it. Open shells are unrestricted, and so is a singlet saddle, pair's complex or molecule with a partly filled d shell, where ωB97X-D3(BJ) finds that lower. Those states were tested for stability only in that functional, from which the others start. The d⁰ molecules of Cr, Ru and Os were tested too, unless a doubt says otherwise, but are taken as open shells only where all four functionals prefer that by 8 kJ/mol or more, since exact exchange favours it. Other singlet molecules are restricted and untested. r²SCAN has no exact exchange, and usually puts barriers too low. Spin–orbit coupling is left out, but for the levels of free O, OH and halogen atoms, which are from separate first-order PBE0 runs in our DFT code.", "thermal_terms": "Ideal gases at 1 bar, of rigid rotors with unscaled harmonic vibrations, each in one conformer. The entropy of modes under about 100 cm⁻¹ is damped by Grimme's formula. All the methods share these terms.", "rates": "Transition-state theory from the free reactants over each saddle, with Eckart's tunnelling. That is in series with their meeting, as hard spheres 5 Å across, and with the products' parting, by detailed balance with such a meeting (or for a single product, with its falling apart at kT/h). They're forward rates, in the limit of high pressure, with any complex in a steady state. An error of 10 kJ/mol changes one eightfold at 300 °C. The shared entropies' error can be tenfold too, and isn't in the spread."}, "known_errors": ["Against measurements on small molecules, ωB97M-V missed three of our five marks. Its reaction enthalpies are off by 7 kJ/mol on average (8%) in 27 cases with no transition metal, which passed, and by 20 (24%) in 14 with one, which missed. Its 16 rates of abstraction are off threefold on average, which passed. Its 12 other rates are off twentyfold, and their changes between like cases by 106%, which missed. The worst are its only two of transition metals: Ti(NMe2)4 with NH3 is ten million times too slow, for no known reason, and Fe(CO)4 with H2, which changes spin, 20,000 times too fast. Its 20 activation energies are off by 7 kJ/mol (42%), which missed. In that order CCSD(T), which lacks that Ti case, is off by 6%, 16%, elevenfold, eightfold and 21%. Four more cases have no calculated rate. Nearly all the rates are of silanes and germanes, and none is of Mo, W, Ru, Rh or Ir, nor of an exchange between centres, a silylation, an addition to an oxo or a transfer of O.", "In 47 random cases with a rate, most of them small, a separate search from other random starts gave one over ten times higher in 1 (2%), by 300,000 times, and over ten times lower in 2.", "DFT refines only the potential's lowest saddle for a stage, unless that fails. "], "molecules": {"Cu(P(CH3)3)(acac)": {"spin": "singlet", "reacting_bonds": ["C–H 1.10 Å, order 0.94"], "charges_e": ["Cu +0.29", "C -0.17"], "dipole_D": 3.92, "symmetry_number": 1}, "NH2": {"spin": "doublet", "dipole_D": 1.95, "symmetry_number": 2}, "Cu(P(CH2)(CH3)2)(acac)": {"spin": "doublet", "charges_e": ["Cu +0.46"], "dipole_D": 2.29, "symmetry_number": 1}, "NH3": {"spin": "singlet", "reacting_bonds": ["N–H 1.01 Å, order 1.00"], "charges_e": ["N -0.33"], "dipole_D": 1.7, "symmetry_number": 3}}, "reaction_enthalpy_at_298_K_kJ_mol": {"ωB97M-V": -29.4, "PW6B95-D3(BJ)": -41.0, "PBE0-D3(BJ)": -36.2, "r²SCAN-D4": -42.5, "range": "13.1 kJ/mol, 35% of their mean size", "signs": "agree"}, "of_which_zero_point_kJ_mol": 6.4, "reaction_entropy_at_298_K_J_mol_K": -5.4, "ωB97M-V_reaction_free_energy_at_1_bar_kJ_mol": {"100 °C": -27.3, "200 °C": -26.6, "300 °C": -25.8, "400 °C": -25.1}, "paths": [{"whole_spin": "doublet", "tries": 336, "path": "The lowest found. A lower one may exist.", "stages": [{"saddle_between": "the reactants' complex and the products' complex, by descents on the potential, whose saddle is like this one", "imaginary_mode_cm-1": "1139i", "enthalpy_over_the_free_reactants_at_298_K_kJ_mol": {"ωB97M-V": -19.2, "PW6B95-D3(BJ)": -26.7, "PBE0-D3(BJ)": -39.4, "r²SCAN-D4": -45.3, "range": "26.1 kJ/mol, 80% of their mean size", "signs": "agree"}, "of_which_zero_point_kJ_mol": 4.6, "entropy_at_298_K_J_mol_K": -172.5, "parting": ["C–H 1.51 Å, order 0.51"], "forming": ["N–H 1.26 Å, order 0.48"], "other_bonds_between_the_two": ["Cu–N 1.99 Å, order 0.64"], "charge_on_the_first_reactants_atoms_e": 0.11, "spin_on_them": 0.88, "structure_Å": "Cu 0.00 0.00 0.00; C 3.69 -0.35 2.13; H 3.45 0.37 2.93; H 4.23 -1.20 2.57; H 4.33 0.16 1.40; C 2.40 -0.77 1.45; O 1.73 0.18 0.94; C 2.05 -2.13 1.41; H 2.73 -2.84 1.88; C 0.90 -2.64 0.80; C 0.64 -4.13 0.83; H 0.54 -4.50 -0.21; H -0.32 -4.32 1.34; H 1.44 -4.69 1.33; O 0.00 -1.95 0.21; C -3.34 -1.14 0.15; H -3.49 -0.78 1.18; H -4.32 -1.16 -0.36; H -2.91 -2.15 0.18; P -2.19 -0.01 -0.71; C -2.65 1.68 -0.82; H -2.95 2.08 0.16; H -1.19 2.05 -0.88; H -3.39 1.91 -1.59; C -2.17 -0.66 -2.41; H -3.18 -0.63 -2.84; H -1.80 -1.69 -2.41; H -1.51 -0.03 -3.02; N 0.04 1.88 -0.66; H 0.60 1.98 -1.50; H 0.45 2.49 0.04"}], "lowest_complexes_found": [{"what": "the reactants' complex", "enthalpy_over_the_free_reactants_at_298_K_kJ_mol": {"ωB97M-V": -105.9, "PW6B95-D3(BJ)": -109.5, "PBE0-D3(BJ)": -109.6, "r²SCAN-D4": -117.1, "range": "11.2 kJ/mol, 10% of their mean size", "signs": "agree"}, "entropy_at_298_K_J_mol_K": -154.6, "parting": ["C–H 1.10 Å, order 0.94"], "forming": ["N–H 2.89 Å, order 0.00"], "other_bonds_between_the_two": ["Cu–N 1.89 Å, order 0.88"], "charge_on_the_first_reactants_atoms_e": 0.35, "spin_on_them": 0.78}]}], "rates": {"°C": [100, 200, 300, 400], "log10_rate_constant_cm3_per_molecule_and_s": {"ωB97M-V": [-12.7, -13.1, -13.3, -13.4], "PW6B95-D3(BJ)": [-11.7, -12.3, -12.6, -12.9], "PBE0-D3(BJ)": [-10.0, -10.9, -11.5, -11.9], "r²SCAN-D4": [-9.5, -10.3, -11.0, -11.4], "range": [3.2, 2.8, 2.3, 2.0]}, "ωB97M-V_log10_chance_per_collision": [-3.5, -3.9, -4.2, -4.3], "ωB97M-V_limited_at_300_°C_by": "a saddle", "ωB97M-V_tunnelling_factor_at_the_highest_saddle": [1.0, 1.0, 1.0, 1.0]}, "doubts": ["Some of these results are doubtful; see the notes after them."], "notes_on_the_results": {"doubts": ["Its highest saddle lies below the free reactants in electronic energy, where transition-state theory overstates the rate. No barrier was sought on the way into the complex before it."]}, "run_times": ["search over shapes, conformers and spins, with the learned potential OrbMol-v2, 2 runs (27 to 28 atoms): 76 to 117 s each on 16 vCPUs (AMD EPYC).", "ωB97X-D3(BJ) relaxations and vibrations, and single points in four functionals, in PySCF, 2 runs (27 to 28 atoms): 3,054 to 5,138 s each on 16 vCPUs (AMD EPYC).", "search over shapes, conformers and spins, with the learned potential OrbMol-v2, 2 runs (3 to 4 atoms): 9 to 12 s each on 4 vCPUs (AMD EPYC).", "ωB97X-D3(BJ) relaxations and vibrations, and single points in four functionals, in PySCF, 2 runs (3 to 4 atoms): 12 to 16 s each on 4 vCPUs (AMD EPYC).", "search for a reaction's path, with the learned potential OrbMol-v2, 2 runs (31 atoms): 1,082 to 2,746 s each on 16 vCPUs (AMD EPYC).", "ωB97X-D3(BJ) saddle search and vibrations, and single points in four functionals, in PySCF (31 atoms): 6,824 s on 16 vCPUs (AMD EPYC).", "ωB97X-D3(BJ) relaxation of a complex, its vibrations, and single points in four functionals, in PySCF (31 atoms): 7,124 s on 16 vCPUs (AMD EPYC)."]}